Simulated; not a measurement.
{"reaction": "Ru(CH2CHCH2)2(cod) + Si2H6 → RuH(CH2CHCH2)(cod) + CH2CHCH2SiH2SiH3", "what": "Exchange of ligands in the gas: CH2CHCH2 on Ru changes places with H on the Si of Si2H6.", "abbreviations": {"cod": "1,5-cyclooctadiene, C8H12", "CH2CHCH2": "allyl"}, "about": "One reaction of two uncharged molecules in the gas. The first is a precursor for atomic layer or chemical vapour deposition, a fragment of one or the product of its earlier exchanges, and the other a co-reactant, etchant, by-product or radical that it may meet. Such reactions run where doses overlap, and are only analogues of those on a surface. The reaction was listed by rule, so the same pair may react faster in another way, and its molecules may never have been made. Each is taken as a monomer, though some, such as BH3 and many of Al's, dimerise. Formulas show which atoms are joined, and no multiple bonds.", "method": {"program": "PySCF 2.15.1, in Gaussian basis sets with density fitting. Elements beyond Kr have scalar-relativistic core potentials, and lighter ones no relativity.", "search": "The learned potential OrbMol-v2 searched each molecule's shapes, conformers and spins. It sought the path from random guesses with the bonds half made, and by drawing the free molecules together, and followed each saddle down on both sides. Isomers of one complex are taken to interconvert freely.", "structures": "The lowest few forms of each molecule and the lowest path's saddles were relaxed in ωB97X-D3(BJ), in def2-TZVP with def2-SVP on C and H. So were that path's intermediates, and the reactants' complex and the deepest one where the potential binds them by over 34 kJ/mol, in one whole spin. That functional also gave the harmonic vibrations (by finite differences), the dipoles, the Mayer bond orders and the Hirshfeld charges, whose free atoms are spherical, spin-restricted Hartree–Fock ones.", "energies": "Single points on those structures in def2-TZVPD, with no counterpoise correction. ωB97M-V is the main method, and each molecule has the spin that is lowest in it. Open shells are unrestricted, and so is a singlet saddle, pair's complex or molecule with a partly filled d shell, where ωB97X-D3(BJ) finds that lower. Those states were tested for stability only in that functional, from which the others start. The d⁰ molecules of Cr, Ru and Os were tested too, unless a doubt says otherwise, but are taken as open shells only where all four functionals prefer that by 8 kJ/mol or more, since exact exchange favours it. Other singlet molecules are restricted and untested. r²SCAN has no exact exchange, and usually puts barriers too low. Spin–orbit coupling is left out, but for the levels of free O, OH and halogen atoms, which are from separate first-order PBE0 runs in our DFT code.", "thermal_terms": "Ideal gases at 1 bar, of rigid rotors with unscaled harmonic vibrations, each in one conformer. The entropy of modes under about 100 cm⁻¹ is damped by Grimme's formula. All the methods share these terms.", "rates": "Transition-state theory from the free reactants over each saddle, with Eckart's tunnelling. That is in series with their meeting, as hard spheres 5 Å across, and with the products' parting, by detailed balance with such a meeting (or for a single product, with its falling apart at kT/h). They're forward rates, in the limit of high pressure, with any complex in a steady state. An error of 10 kJ/mol changes one eightfold at 300 °C. The shared entropies' error can be tenfold too, and isn't in the spread."}, "known_errors": ["Against measurements on small molecules, ωB97M-V missed three of our five marks. Its reaction enthalpies are off by 7 kJ/mol on average (8%) in 27 cases with no transition metal, which passed, and by 20 (24%) in 14 with one, which missed. Its 16 rates of abstraction are off threefold on average, which passed. Its 12 other rates are off twentyfold, and their changes between like cases by 106%, which missed. The worst are its only two of transition metals: Ti(NMe2)4 with NH3 is ten million times too slow, for no known reason, and Fe(CO)4 with H2, which changes spin, 20,000 times too fast. Its 20 activation energies are off by 7 kJ/mol (42%), which missed. In that order CCSD(T), which lacks that Ti case, is off by 6%, 16%, elevenfold, eightfold and 21%. Four more cases have no calculated rate. Nearly all the rates are of silanes and germanes, and none is of Mo, W, Ru, Rh or Ir, nor of an exchange between centres, a silylation, an addition to an oxo or a transfer of O.", "In 47 random cases with a rate, most of them small, a separate search from other random starts gave one over ten times higher in 1 (2%), by 300,000 times, and over ten times lower in 2.", "DFT refines only the potential's lowest saddle for a stage, unless that fails. "], "molecules": {"Ru(CH2CHCH2)2(cod)": {"spin": "singlet", "reacting_bonds": ["Ru–C 2.17 Å, order 0.49; summed over that group's 3 donor atoms, 1.85"], "charges_e": ["Ru +0.40"], "dipole_D": 0.11, "symmetry_number": 2}, "Si2H6": {"spin": "singlet", "reacting_bonds": ["Si–H 1.49 Å, order 0.95"], "charges_e": ["Si +0.20"], "dipole_D": 0.0, "symmetry_number": 6}, "RuH(CH2CHCH2)(cod)": {"spin": "singlet", "reacting_bonds": ["Ru–H 1.53 Å, order 0.92"], "charges_e": ["Ru +0.35"], "dipole_D": 1.11, "symmetry_number": 1}, "CH2CHCH2SiH2SiH3": {"spin": "singlet", "reacting_bonds": ["Si–C 1.89 Å, order 1.04"], "charges_e": ["Si +0.23"], "dipole_D": 0.81, "symmetry_number": 1}}, "reaction_enthalpy_at_298_K_kJ_mol": {"ωB97M-V": 72.0, "PW6B95-D3(BJ)": 75.8, "PBE0-D3(BJ)": 63.4, "r²SCAN-D4": 66.6, "range": "12.4 kJ/mol, 18% of their mean size", "signs": "agree"}, "of_which_zero_point_kJ_mol": -9.3, "reaction_entropy_at_298_K_J_mol_K": 74.3, "ωB97M-V_reaction_free_energy_at_1_bar_kJ_mol": {"100 °C": 45.1, "200 °C": 38.9, "300 °C": 32.8, "400 °C": 26.9}, "paths": [{"whole_spin": "singlet", "tries": 208, "path": "The lowest found. A lower one may exist.", "stages": [{"saddle_between": "the reactants' complex and the products' complex, by descents on the potential, whose saddle is like this one", "imaginary_mode_cm-1": "236i", "enthalpy_over_the_free_reactants_at_298_K_kJ_mol": {"ωB97M-V": 107.6, "PW6B95-D3(BJ)": 101.9, "PBE0-D3(BJ)": 97.0, "r²SCAN-D4": 114.3, "range": "17.3 kJ/mol, 16% of their mean size", "signs": "agree"}, "of_which_zero_point_kJ_mol": 4.7, "entropy_at_298_K_J_mol_K": -158.4, "parting": ["Ru–C 2.39 Å, order 0.36; summed over that group's 3 donor atoms, 0.39", "Si–H 1.80 Å, order 0.26"], "forming": ["Ru–H 1.61 Å, order 0.56", "Si–C 2.13 Å, order 0.62"], "other_bonds_between_the_two": ["Ru–Si 2.57 Å, order 0.42"], "charge_on_the_first_reactants_atoms_e": 0.18, "structure_Å": "Ru 0.00 0.00 0.00; C -1.91 1.10 -0.01; H -2.61 1.00 0.83; H -2.36 0.93 -0.99; C -0.84 2.02 0.15; H -0.70 2.45 1.14; C 0.22 2.14 -0.77; H 1.08 2.74 -0.46; H 0.05 2.10 -1.84; C 0.89 0.64 2.12; H 0.38 1.46 2.64; H 1.47 1.11 1.32; C 1.86 -0.02 3.05; H 1.46 -0.35 4.02; C 3.16 -0.24 2.81; H 3.64 0.07 1.88; H 3.80 -0.73 3.56; C -0.91 -1.43 -1.36; H -1.99 -1.45 -1.18; C -0.39 -0.35 -2.10; H -1.12 0.39 -2.45; C 0.86 -0.45 -2.96; H 0.96 -1.48 -3.34; H 0.73 0.17 -3.86; C 2.14 -0.02 -2.22; H 3.02 -0.55 -2.63; H 2.31 1.05 -2.39; C 2.05 -0.25 -0.73; H 2.72 0.38 -0.14; C 1.63 -1.46 -0.14; H 1.98 -1.65 0.88; C 1.26 -2.70 -0.94; H 1.88 -2.73 -1.86; H 1.55 -3.59 -0.36; C -0.23 -2.79 -1.29; H -0.38 -3.32 -2.25; H -0.75 -3.38 -0.52; Si -0.72 -0.74 2.36; H -2.19 -0.92 2.11; H -0.57 -1.35 0.66; H -0.83 -0.09 3.71; Si 0.02 -2.90 2.84; H -0.32 -3.29 4.23; H 1.48 -3.12 2.66; H -0.67 -3.86 1.92"}], "lowest_complexes_found": [{"what": "the products' complex", "enthalpy_over_the_free_reactants_at_298_K_kJ_mol": {"ωB97M-V": -32.2, "PW6B95-D3(BJ)": -24.3, "PBE0-D3(BJ)": -40.0, "r²SCAN-D4": -23.1, "range": "16.9 kJ/mol, 57% of their mean size", "signs": "agree"}, "entropy_at_298_K_J_mol_K": -137.4, "parting": ["Ru–C 3.71 Å, order 0.03", "Si–H 1.97 Å, order 0.25"], "forming": ["Ru–H 1.60 Å, order 0.64", "Si–C 1.91 Å, order 1.01"], "other_bonds_between_the_two": ["Ru–Si 2.40 Å, order 0.66", "Ru–H 1.62 Å, order 0.54"], "charge_on_the_first_reactants_atoms_e": 0.1}]}], "rates": {"°C": [100, 200, 300, 400], "log10_rate_constant_cm3_per_molecule_and_s": {"ωB97M-V": [-29.9, -26.6, -24.5, -23.0], "PW6B95-D3(BJ)": [-29.1, -26.0, -24.0, -22.6], "PBE0-D3(BJ)": [-28.4, -25.5, -23.5, -22.2], "r²SCAN-D4": [-30.8, -27.4, -25.1, -23.5], "range": [2.4, 1.9, 1.6, 1.3]}, "ωB97M-V_log10_chance_per_collision": [-20.4, -17.2, -15.1, -13.6], "ωB97M-V_limited_at_300_°C_by": "a saddle", "ωB97M-V_tunnelling_factor_at_the_highest_saddle": [1.0, 1.0, 1.0, 1.0]}, "run_times": ["search over shapes, conformers and spins, with the learned potential OrbMol-v2, 2 runs (30 to 37 atoms): 175 to 225 s each on 16 vCPUs (AMD EPYC).", "ωB97X-D3(BJ) relaxations and vibrations, and single points in four functionals, in PySCF (37 atoms): 7,292 s on 16 vCPUs (AMD EPYC).", "search over shapes, conformers and spins, with the learned potential OrbMol-v2, 2 runs (8 to 15 atoms): 16 to 28 s each on 4 vCPUs (Intel Xeon).", "ωB97X-D3(BJ) relaxations and vibrations, and single points in four functionals, in PySCF (8 atoms): 60 s on 4 vCPUs (AMD EPYC).", "ωB97X-D3(BJ) relaxations and vibrations, and single points in four functionals, in PySCF, 2 runs (15 to 30 atoms): 366 to 4,984 s each on 8 vCPUs (AMD EPYC).", "search for a reaction's path, with the learned potential OrbMol-v2 (45 atoms): 2,620 s on 16 vCPUs (Intel Xeon).", "ωB97X-D3(BJ) saddle search and vibrations, and single points in four functionals, in PySCF (45 atoms): 9,458 s on 32 vCPUs (Intel Xeon).", "ωB97X-D3(BJ) relaxation of a complex, its vibrations, and single points in four functionals, in PySCF (45 atoms): 13,167 s on 32 vCPUs (Intel Xeon).", "search for a reaction's path, with the learned potential OrbMol-v2 (45 atoms): 4,692 s on 32 vCPUs (AMD EPYC)."]}